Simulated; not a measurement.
{"series": "Wet etching by H₂PO₄⁻, with 3 further water molecules: Si(OSiH₃)₂R–OSiH₃", "what_changes": "the group R on the centre", "about": "These values are gathered from the members' own records, and the series may have further members that aren't given here. A pair of members is compared in the methods that have both. The methods disagree on it if two put it in opposite orders, each by more than any stated margin, and it's otherwise too close to tell if one is within that margin. Signs are counted likewise. A percentage is null where the mean size is within the margin. Agreement between methods doesn't show that they're right.", "quantities": [{"quantity": "the free-energy barrier at 25 °C, in kJ/mol, as the largest rise from the separate reactants, their complex or an intermediate", "methods_and_checks": ["Each cluster is a free molecule, whose name gives the bond that breaks after a dash, or as atoms 1 and 2 of its SMILES, and one step's rate isn't a film's etch rate. The functionals' values are def2-TZVPD single points by PySCF 2.15.1, in SMD water unless another continuum is named, on B3LYP-D4's structures, which a learned potential proposed, and with B3LYP-D4's vibrations. Any CCSD(T) is Psi4 1.11's DLPNO, with MP2's correction to the basis limit and ωB97M-V's solvation. The separate reactants are the cluster alone, and the etchant with its waters, each at 1 mol/L but for water, which is pure. Every method's barrier is along the path whose top is the lowest found by ωB97M-V, though it may start from a minimum beside that path, and every method's highest free energy is on that same path, which needn't be the lowest by the other methods. These calculations missed their check against measurements. ωB97M-V's barriers are 13 kJ/mol (17%) off on average for molecules in water, and order 49 of 53 clearly different pairs rightly, but its differences are about as far off as the measured ones are large. Against films' etch rates it's 27 kJ/mol (30%) off for Si, Ge and their compounds, and 44 (54%) too low for metals' oxides. It orders only 24 of 35 clear pairs of films rightly, and wrongly makes nitride faster than silica in dilute HF, and Ge slower than Si in H₂O₂."], "members": [{"member": "Si(OSiH₃)₂(OH)–OSiH₃", "note": "Associative.", "ωB97M-V": 58.1, "PBE0-D3(BJ)": 55.9, "r²SCAN-D4": 49.2, "LC-ωPBE-D3(BJ)": 54.7, "ωB97M-V in C-PCM": 53.3}, {"member": "Si(OSiH₃)₂F–OSiH₃", "note": "Associative.", "ωB97M-V": 42.5, "PBE0-D3(BJ)": 40.9, "r²SCAN-D4": 36.2, "LC-ωPBE-D3(BJ)": 35.5, "ωB97M-V in C-PCM": 42.4}, {"member": "Si(OSiH₃)₂(CH₃)–OSiH₃", "note": "Associative.", "ωB97M-V": 76.2, "PBE0-D3(BJ)": 74.7, "r²SCAN-D4": 69.0, "LC-ωPBE-D3(BJ)": 74.3, "ωB97M-V in C-PCM": 66.9}], "agreement": {"margin": 4.0, "all methods": {"on_each_member's_sign": {"agree": 3, "disagree": 0}, "on_each_pair's_order": {"agree": 3, "disagree": 0}}, "PBE0-D3(BJ) against ωB97M-V": {"on_each_member's_sign": {"agree": 3, "disagree": 0}, "on_each_pair's_order": {"agree": 3, "disagree": 0}, "mean_difference": -1.77, "mean_absolute_difference_as_percent_of_the_mean_size": 3.0, "mean_absolute_difference_in_changes_between_members_as_percent_of_their_mean_size": 2.1}, "r²SCAN-D4 against ωB97M-V": {"on_each_member's_sign": {"agree": 3, "disagree": 0}, "on_each_pair's_order": {"agree": 3, "disagree": 0}, "mean_difference": -7.47, "mean_absolute_difference_as_percent_of_the_mean_size": 12.7, "mean_absolute_difference_in_changes_between_members_as_percent_of_their_mean_size": 7.7}, "LC-ωPBE-D3(BJ) against ωB97M-V": {"on_each_member's_sign": {"agree": 3, "disagree": 0}, "on_each_pair's_order": {"agree": 3, "disagree": 0}, "mean_difference": -4.1, "mean_absolute_difference_as_percent_of_the_mean_size": 7.0, "mean_absolute_difference_in_changes_between_members_as_percent_of_their_mean_size": 15.1}, "ωB97M-V in C-PCM against ωB97M-V": {"on_each_member's_sign": {"agree": 3, "disagree": 0}, "on_each_pair's_order": {"agree": 3, "disagree": 0}, "mean_difference": -4.73, "mean_absolute_difference_as_percent_of_the_mean_size": 8.0, "mean_absolute_difference_in_changes_between_members_as_percent_of_their_mean_size": 27.3}}}, {"quantity": "the path's highest free energy above the separate reactants at 25 °C, in kJ/mol", "methods_and_checks": ["Each cluster is a free molecule, whose name gives the bond that breaks after a dash, or as atoms 1 and 2 of its SMILES, and one step's rate isn't a film's etch rate. The functionals' values are def2-TZVPD single points by PySCF 2.15.1, in SMD water unless another continuum is named, on B3LYP-D4's structures, which a learned potential proposed, and with B3LYP-D4's vibrations. Any CCSD(T) is Psi4 1.11's DLPNO, with MP2's correction to the basis limit and ωB97M-V's solvation. The separate reactants are the cluster alone, and the etchant with its waters, each at 1 mol/L but for water, which is pure. Every method's barrier is along the path whose top is the lowest found by ωB97M-V, though it may start from a minimum beside that path, and every method's highest free energy is on that same path, which needn't be the lowest by the other methods. These calculations missed their check against measurements. ωB97M-V's barriers are 13 kJ/mol (17%) off on average for molecules in water, and order 49 of 53 clearly different pairs rightly, but its differences are about as far off as the measured ones are large. Against films' etch rates it's 27 kJ/mol (30%) off for Si, Ge and their compounds, and 44 (54%) too low for metals' oxides. It orders only 24 of 35 clear pairs of films rightly, and wrongly makes nitride faster than silica in dilute HF, and Ge slower than Si in H₂O₂."], "members": [{"member": "Si(OSiH₃)₂(OH)–OSiH₃", "ωB97M-V": 58.1, "PBE0-D3(BJ)": 55.9, "r²SCAN-D4": 49.2, "LC-ωPBE-D3(BJ)": 54.7, "ωB97M-V in C-PCM": 53.3}, {"member": "Si(OSiH₃)₂F–OSiH₃", "ωB97M-V": 42.5, "PBE0-D3(BJ)": 40.9, "r²SCAN-D4": 36.2, "LC-ωPBE-D3(BJ)": 35.5, "ωB97M-V in C-PCM": 42.4}, {"member": "Si(OSiH₃)₂(CH₃)–OSiH₃", "ωB97M-V": 76.2, "PBE0-D3(BJ)": 74.7, "r²SCAN-D4": 69.0, "LC-ωPBE-D3(BJ)": 74.3, "ωB97M-V in C-PCM": 66.9}], "agreement": {"margin": 4.0, "all methods": {"on_each_member's_sign": {"agree": 3, "disagree": 0}, "on_each_pair's_order": {"agree": 3, "disagree": 0}}, "PBE0-D3(BJ) against ωB97M-V": {"on_each_member's_sign": {"agree": 3, "disagree": 0}, "on_each_pair's_order": {"agree": 3, "disagree": 0}, "mean_difference": -1.77, "mean_absolute_difference_as_percent_of_the_mean_size": 3.0, "mean_absolute_difference_in_changes_between_members_as_percent_of_their_mean_size": 2.1}, "r²SCAN-D4 against ωB97M-V": {"on_each_member's_sign": {"agree": 3, "disagree": 0}, "on_each_pair's_order": {"agree": 3, "disagree": 0}, "mean_difference": -7.47, "mean_absolute_difference_as_percent_of_the_mean_size": 12.7, "mean_absolute_difference_in_changes_between_members_as_percent_of_their_mean_size": 7.7}, "LC-ωPBE-D3(BJ) against ωB97M-V": {"on_each_member's_sign": {"agree": 3, "disagree": 0}, "on_each_pair's_order": {"agree": 3, "disagree": 0}, "mean_difference": -4.1, "mean_absolute_difference_as_percent_of_the_mean_size": 7.0, "mean_absolute_difference_in_changes_between_members_as_percent_of_their_mean_size": 15.1}, "ωB97M-V in C-PCM against ωB97M-V": {"on_each_member's_sign": {"agree": 3, "disagree": 0}, "on_each_pair's_order": {"agree": 3, "disagree": 0}, "mean_difference": -4.73, "mean_absolute_difference_as_percent_of_the_mean_size": 8.0, "mean_absolute_difference_in_changes_between_members_as_percent_of_their_mean_size": 27.3}}}]}